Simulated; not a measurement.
{"material": "Pm-3m LuPd(100) on Pca2₁ ZrO₂(100)", "family": "metals on semiconductors and insulators", "design": {"substrate": "ZrO2 Pca2_1", "film": "LuPd", "fit": 1}, "method": "One abrupt interface between two stoichiometric slabs in vacuum, at 0 K, with the film strained to the substrate. Indices are on the axes of each space group's standard setting. Each crystal was relaxed beforehand in r²SCAN+rVV10 in VASP. The learned potential PET-MAD ranked its faces and endings, and with D3 chose the arrangement, and but for magnetic metals and some other magnets set the film's thinning and inner displacements and each slab's far face, which DFT holds as they are. r²SCAN+rVV10 in our DFT code (PAW, 480 eV, dipole correction) relaxed up to 6 Å on each side of the interface, and the same atoms of each slab alone, for up to three pairs of endings. The values are those of the pair with the highest work of separation less the cost of its two cuts, which is the potential's less what the bare slabs gain in DFT. Band edges are those of the unstrained bulk crystals in HSE06, plus any spin–orbit shift from r²SCAN in VASP, lined up by the atoms' potentials in each slab's middle, and followed to the interface along any field there.", "check_against_measurements": {"summary": "The barriers were compared with published measurements on 249 pairs, whatever face was measured and with a pair's two barriers related by its measured gap, and were 0.45 eV off for electrons and 0.53 for holes (root mean square), with the largest misses on wide gaps. Their differences between two substrates under one metal beat predicting none, though for electrons only narrowly without the gaps of over 5 eV, but those between two metals on one substrate didn't: they were 0.44 eV off against 0.38, though 70% of those measured at 0.2 eV or more had the right sign. The works were compared with those of 62 pairs, mostly from liquid drops on ceramics or glass and then raised by 28% (the median by which the solid metals' calculated surface energies exceed their liquids' measured surface tensions), and were 0.76 J/m² too high on average, most of all on nitrides, SiC and diamond, and their differences were worse than predicting none (1.04 against 0.54 J/m²). The dipole is unchecked. Where two metals' barriers were calculated to differ by 0.65 eV or more, the measured difference was typically a third of that, so a ranking of metals is the calculation's, and may not hold in real contacts. The 25 electron barriers that were calculated at 0.6 eV or less, with 1.5 eV or more for holes, were 0.5 eV too low on average. About a fifth of the library was added after this comparison: most of its magnets, ordered alloys and semimetals, every crystal of over 24 atoms, and those with Pr, Nd or a noble gas. Eleven electron barriers with those metals, seven of them Cr's, were then 0.77 eV off, or 0.43 without Cr on BN, which was 2.2 eV too low. Three more were stopped unfinished.", "properties": {"electron barrier": {"bar": "missed, with an error in a change of substrate of 0.63 eV, against a bar of 0.40 and 1.31 for predicting no change", "least_change_taken_as_resolved": "0.65 eV"}, "hole barrier": {"bar": "missed, with an error in a change of substrate of 0.80 eV, against a bar of 0.40 and 1.71 for predicting no change", "least_change_taken_as_resolved": "0.8 eV"}}, "failed": {"a barrier's change between two metals on one substrate": "an error of 0.44 eV, against a bar of 0.40 and 0.38 for predicting no change", "work of separation": "an error in a change of 1.04 J/m², against a bar of 0.45 and 0.54 for predicting no change"}}, "known_limit": "Against measurements of liquid metals on crystals with a gap, this method's works of separation did worse than predicting no change. They are those of ideal, clean faces, and can be many times the measured ones, above all on diamond, SiC and nitrides. Where our DFT code holds a lanthanide's 4f shell in the core, it uses pslibrary's PAW files with an added f projector. That projector was set by agreement with VASP, so a repeat in VASP isn't wholly independent.", "warnings": ["The 4f electrons of Lu are held in the core, as for a trivalent atom, by pslibrary's PAW files with an added f projector that was set by agreement with VASP.", "Nothing tests how far the two crystals would react in time, or whether this interface could be grown. Other faces, endings or oxygen contents can give very different values."], "caution": "Some of these results are doubtful; see the notes after them.", "substrate": {"formula": "ZrO2", "space_group": "Pca2_1", "lattice_lengths_A": [5.272, 5.064, 5.085], "face": "(100)", "cells_in_the_ending": 1, "outer_planes_before_relaxing": "O, O at 0.5 Å, Zr at 1.1 Å, Zr at 1.4 Å (the cut goes through a plane of O₂, and leaves it partly filled, with O)", "on_the_relaxed_bare_face": "each element's outermost atom lies at a depth of 0.0 Å for O and 0.9 Å for Zr", "hse06_gap_eV": 5.5, "r2scan_rvv10_gap_without_spin_orbit_coupling_eV": 4.39, "spin_orbit_coupling_included": true, "bare_ionisation_energy_eV": 8.55, "bare_electron_affinity_eV": 3.05}, "film": {"formula": "LuPd", "space_group": "Pm-3m", "lattice_lengths_A": [3.395, 3.395, 3.395], "face": "(100)", "cells_in_the_ending": 1, "outer_planes_before_relaxing": "Lu, Pd at 1.7 Å", "on_the_relaxed_bare_face": "each element's outermost atom lies at a depth of 0.0 Å for Lu and 1.5 Å for Pd", "note": "The lattice lengths are the unstrained crystal's, and the bare levels the strained film's.", "bare_work_function_eV": 3.7}, "fit": "9 cells of LuPd(100) on 4 of ZrO₂(100), with [001] along [010], in 103.0 Å² and 240 atoms; the film is strained by −0.1% and −0.6% in the plane and +0.6% along its normal", "values": {"electron_barrier_eV": 0.72, "hole_barrier_eV": 4.78, "work_of_separation_J_per_m2": 2.32, "shortest_distance_across_A": 2.09, "interface_dipole_eV": -0.07}, "standard_errors": {}, "definitions": {"electron_barrier_eV": "The substrate's conduction edge less the Fermi level.", "hole_barrier_eV": "The Fermi level less the substrate's valence edge.", "work_of_separation_J_per_m2": "The energy to part the interface into two relaxed slabs, with the film still strained.", "shortest_distance_across_A": "The shortest distance between an atom of the substrate and one of the film.", "interface_dipole_eV": "How far joining raises the film's levels against the substrate's, from where a common vacuum level puts them."}, "search": ["the learned potential PET-MAD, with D3's dispersion, relaxed 32 placings of 2 pairs of endings, and has a work of separation of 2.57 J/m² for this one", "ZrO₂ ends, before relaxing and in one cell of its face, in O, O at 0.5 Å, Zr at 1.1 Å, Zr at 1.4 Å (the cut goes through a plane of O₂, and leaves it partly filled, with O)", "LuPd ends, before relaxing and in one cell of its face, in Lu, Pd at 1.7 Å"], "other_endings": ["in the same DFT with LuPd ending in Pd, Lu at 1.7 Å, which ranks 1.33 J/m² behind: electron barrier 1.18 eV, hole barrier 4.32 eV, dipole +0.33 eV and work of separation 1.01 J/m², with a bare work function of 4.56 eV for LuPd and Pd–O nearest across (its joined cell's furthest atom, of Lu, moved 1.01 Å)"], "bonding": "shortest distance across 2.09 Å (Lu–O, the film's atom first); contacts within 1.17 times their covalent radii and 0.7 Å of both atoms' shortest: Lu–O 15.5 per nm² at 2.09–2.86 Å", "structure": {"cell_A": [[10.128, 0.0, 0.0], [0.0, 10.171, 0.0], [0.0, 0.0, 44.8]], "symbols": "O O Zr Zr O O O O Zr Zr O O O O Zr Zr O O O O Zr Zr O O O O Zr Zr O O O O Zr Zr O O O O Zr Zr O O O O Zr Zr O O O O Zr Zr O O O O Zr Zr O O O O Zr Zr O O O O Zr Zr O O O O Zr Zr O O O O Zr Zr O O O O Zr Zr O O O O Zr Zr O O O O Zr Zr O O O O Zr Zr O O O O Zr Zr O O O O Zr Zr O O O O Zr Zr O O O O Zr Zr O O O O Zr Zr O O O O Zr Zr O O O O Zr Zr O O O O Zr Zr O O O O Zr Zr O O O O Zr Zr O O Pd Lu Pd Lu Pd Lu Pd Lu Pd Lu Pd Lu Pd Lu Pd Lu Pd Lu Pd Lu Pd Lu Pd Lu Pd Lu Pd Lu Pd Lu Pd Lu Pd Lu Pd Lu Pd Lu Pd Lu Pd Lu Pd Lu Pd Lu Pd Lu Pd Lu Pd Lu Pd Lu Pd Lu Pd Lu Pd Lu Pd Lu Pd Lu Pd Lu Pd Lu Pd Lu Pd Lu", "substrate_atoms": 168, "positions_from_the_learned_potential_A": [[5.09, 3.84, 6.68], [2.51, 1.14, 6.87], [1.22, 2.55, 7.63], [3.83, 10.12, 7.79], [2.74, 3.48, 8.49], [0.1, 1.27, 8.75], [0.11, 3.8, 9.28], [2.77, 0.86, 9.61], [3.85, 2.54, 10.23], [1.19, 10.15, 10.52], [2.21, 3.31, 11.11], [4.89, 1.26, 11.53], [4.88, 3.8, 11.85], [2.17, 0.71, 12.32], [1.18, 2.55, 12.86], [3.88, 0.01, 13.18], [2.89, 3.25, 13.72], [0.19, 1.27, 14.25], [0.19, 3.81, 14.43], [2.89, 0.71, 14.96], [3.88, 2.55, 15.5], [1.18, 0.01, 15.82], [2.17, 3.25, 16.36], [4.87, 1.27, 16.88], [4.87, 3.81, 17.07], [2.17, 0.71, 17.6], [1.18, 2.55, 18.13], [3.88, 0.01, 18.46], [2.89, 3.25, 18.99], [0.17, 1.26, 19.52], [0.2, 3.8, 19.77], [2.86, 0.74, 20.24], [3.84, 2.55, 20.75], [1.17, 10.15, 21.03], [2.22, 3.27, 21.74], [4.86, 1.32, 22.15], [4.88, 3.85, 22.37], [2.18, 0.67, 22.84], [1.13, 2.27, 23.45], [3.91, 10.15, 23.7], [2.36, 3.63, 24.48], [9.65, 1.43, 24.52], [5.09, 8.92, 6.68], [2.51, 6.23, 6.87], [1.22, 7.64, 7.63], [3.83, 5.04, 7.79], [2.74, 8.57, 8.49], [0.1, 6.35, 8.75], [0.11, 8.89, 9.28], [2.77, 5.95, 9.61], [3.85, 7.63, 10.23], [1.19, 5.06, 10.52], [2.21, 8.4, 11.11], [4.89, 6.35, 11.53], [4.88, 8.89, 11.85], [2.17, 5.79, 12.32], [1.18, 7.64, 12.86], [3.88, 5.09, 13.18], [2.89, 8.34, 13.72], [0.19, 6.36, 14.25], [0.19, 8.9, 14.43], [2.89, 5.79, 14.96], [3.88, 7.64, 15.5], [1.18, 5.09, 15.82], [2.17, 8.34, 16.36], [4.87, 6.36, 16.88], [4.87, 8.9, 17.07], [2.17, 5.79, 17.6], [1.18, 7.64, 18.13], [3.88, 5.09, 18.46], [2.89, 8.34, 18.99], [0.18, 6.34, 19.56], [0.18, 8.88, 19.72], [2.86, 5.79, 20.3], [3.87, 7.66, 20.73], [1.2, 5.04, 21.14], [2.21, 8.37, 21.65], [4.84, 6.37, 22.11], [4.87, 8.92, 22.32], [2.13, 5.84, 23.08], [1.24, 7.64, 23.36], [3.93, 5.11, 23.68], [2.84, 8.5, 24.29], [9.71, 5.53, 25.02], [0.03, 3.84, 6.68], [7.57, 1.14, 6.87], [6.28, 2.55, 7.63], [8.89, 10.12, 7.79], [7.8, 3.48, 8.49], [5.16, 1.27, 8.75], [5.18, 3.8, 9.28], [7.83, 0.86, 9.61], [8.92, 2.54, 10.23], [6.25, 10.15, 10.52], [7.27, 3.31, 11.11], [9.95, 1.26, 11.53], [9.94, 3.8, 11.85], [7.24, 0.71, 12.32], [6.24, 2.55, 12.86], [8.95, 0.01, 13.18], [7.95, 3.25, 13.72], [5.26, 1.27, 14.25], [5.26, 3.81, 14.43], [7.95, 0.71, 14.96], [8.95, 2.55, 15.5], [6.24, 0.01, 15.82], [7.24, 3.25, 16.36], [9.93, 1.27, 16.88], [9.93, 3.81, 17.07], [7.24, 0.71, 17.6], [6.24, 2.55, 18.13], [8.95, 0.01, 18.46], [7.95, 3.25, 18.99], [5.23, 1.28, 19.54], [5.28, 3.8, 19.75], [7.87, 0.81, 20.27], [8.96, 2.53, 20.76], [6.19, 0.07, 21.1], [7.42, 3.48, 21.91], [9.91, 1.15, 22.05], [9.99, 3.68, 22.42], [7.13, 0.84, 23.12], [6.11, 2.62, 23.5], [8.78, 9.97, 23.56], [7.43, 3.84, 24.72], [4.92, 1.43, 24.82], [0.03, 8.92, 6.68], [7.57, 6.23, 6.87], [6.28, 7.64, 7.63], [8.89, 5.04, 7.79], [7.8, 8.57, 8.49], [5.16, 6.35, 8.75], [5.18, 8.89, 9.28], [7.83, 5.95, 9.61], [8.92, 7.63, 10.23], [6.25, 5.06, 10.52], [7.27, 8.4, 11.11], [9.95, 6.35, 11.53], [9.94, 8.89, 11.85], [7.24, 5.79, 12.32], [6.24, 7.64, 12.86], [8.95, 5.09, 13.18], [7.95, 8.34, 13.72], [5.26, 6.36, 14.25], [5.26, 8.9, 14.43], [7.95, 5.79, 14.96], [8.95, 7.64, 15.5], [6.24, 5.09, 15.82], [7.24, 8.34, 16.36], [9.93, 6.36, 16.88], [9.93, 8.9, 17.07], [7.24, 5.79, 17.6], [6.24, 7.64, 18.13], [8.95, 5.09, 18.46], [7.95, 8.34, 18.99], [5.22, 6.36, 19.53], [5.3, 8.91, 19.75], [7.9, 5.85, 20.22], [8.96, 7.61, 20.75], [6.2, 5.12, 21.03], [7.43, 8.63, 21.83], [9.94, 6.28, 22.17], [9.97, 8.82, 22.34], [7.25, 6.01, 22.7], [6.18, 7.64, 23.28], [8.69, 4.88, 23.37], [7.65, 8.27, 24.63], [5.33, 6.33, 24.76], [4.25, 9.47, 38.12], [2.56, 0.99, 36.67], [4.25, 9.48, 34.89], [2.56, 1.0, 33.21], [4.25, 9.48, 31.5], [2.51, 1.06, 29.57], [4.42, 9.58, 28.14], [3.21, 2.3, 26.03], [7.62, 9.47, 38.12], [5.94, 0.99, 36.67], [7.62, 9.48, 34.89], [5.94, 1.0, 33.21], [7.62, 9.48, 31.5], [5.96, 0.93, 29.94], [7.7, 9.43, 28.17], [6.18, 0.94, 26.54], [0.87, 9.47, 38.12], [9.31, 0.99, 36.67], [0.87, 9.48, 34.89], [9.31, 1.0, 33.21], [0.87, 9.48, 31.5], [9.36, 1.01, 29.89], [0.65, 9.27, 28.41], [9.98, 0.94, 26.55], [4.25, 6.08, 38.12], [2.56, 7.77, 36.67], [4.25, 6.08, 34.89], [2.56, 7.78, 33.21], [4.25, 6.09, 31.5], [2.56, 7.85, 29.85], [3.84, 6.45, 27.83], [2.42, 8.6, 26.39], [7.62, 6.08, 38.12], [5.94, 7.77, 36.67], [7.62, 6.08, 34.89], [5.94, 7.78, 33.21], [7.62, 6.09, 31.5], [5.86, 7.74, 29.76], [7.58, 6.21, 28.02], [5.9, 7.88, 26.35], [0.87, 6.08, 38.12], [9.31, 7.77, 36.67], [0.87, 6.08, 34.89], [9.31, 7.78, 33.21], [0.87, 6.09, 31.5], [9.19, 7.72, 29.89], [0.75, 6.25, 28.28], [9.23, 7.7, 26.12], [4.25, 2.69, 38.12], [2.56, 4.38, 36.67], [4.25, 2.69, 34.89], [2.56, 4.39, 33.21], [4.25, 2.7, 31.5], [2.66, 4.46, 29.59], [4.58, 2.62, 28.3], [1.63, 5.16, 25.96], [7.62, 2.69, 38.12], [5.94, 4.38, 36.67], [7.62, 2.69, 34.89], [5.94, 4.39, 33.21], [7.62, 2.7, 31.5], [6.01, 4.44, 29.8], [7.61, 2.52, 28.32], [5.53, 4.69, 26.39], [0.87, 2.69, 38.12], [9.31, 4.38, 36.67], [0.87, 2.69, 34.89], [9.31, 4.39, 33.21], [0.87, 2.7, 31.5], [9.36, 4.38, 29.83], [0.91, 3.12, 27.88], [8.7, 4.19, 26.52]], "relaxed_positions_A": [[5.09, 3.84, 6.68], [2.51, 1.14, 6.87], [1.22, 2.55, 7.63], [3.83, 10.12, 7.79], [2.74, 3.48, 8.49], [0.1, 1.27, 8.75], [0.11, 3.8, 9.28], [2.77, 0.86, 9.61], [3.85, 2.54, 10.23], [1.19, 10.15, 10.52], [2.21, 3.31, 11.11], [4.89, 1.26, 11.53], [4.88, 3.8, 11.85], [2.17, 0.71, 12.32], [1.18, 2.55, 12.86], [3.88, 0.01, 13.18], [2.89, 3.25, 13.72], [0.19, 1.27, 14.25], [0.19, 3.81, 14.43], [2.89, 0.71, 14.96], [3.88, 2.55, 15.5], [1.18, 0.01, 15.82], [2.17, 3.25, 16.36], [4.87, 1.27, 16.88], [4.87, 3.81, 17.07], [2.17, 0.71, 17.6], [1.18, 2.55, 18.13], [3.88, 0.01, 18.46], [2.89, 3.25, 18.99], [0.18, 1.26, 19.47], [0.2, 3.81, 19.75], [2.89, 0.72, 20.21], [3.86, 2.56, 20.77], [1.21, 10.12, 21.07], [2.2, 3.2, 21.69], [4.87, 1.35, 22.14], [4.87, 3.9, 22.35], [2.19, 0.64, 22.85], [1.15, 2.24, 23.5], [3.91, 10.12, 23.76], [2.51, 3.61, 24.42], [9.66, 1.35, 24.51], [5.09, 8.92, 6.68], [2.51, 6.23, 6.87], [1.22, 7.64, 7.63], [3.83, 5.04, 7.79], [2.74, 8.57, 8.49], [0.1, 6.35, 8.75], [0.11, 8.89, 9.28], [2.77, 5.95, 9.61], [3.85, 7.63, 10.23], [1.19, 5.06, 10.52], [2.21, 8.4, 11.11], [4.89, 6.35, 11.53], [4.88, 8.89, 11.85], [2.17, 5.79, 12.32], [1.18, 7.64, 12.86], [3.88, 5.09, 13.18], [2.89, 8.34, 13.72], [0.19, 6.36, 14.25], [0.19, 8.9, 14.43], [2.89, 5.79, 14.96], [3.88, 7.64, 15.5], [1.18, 5.09, 15.82], [2.17, 8.34, 16.36], [4.87, 6.36, 16.88], [4.87, 8.9, 17.07], [2.17, 5.79, 17.6], [1.18, 7.64, 18.13], [3.88, 5.09, 18.46], [2.89, 8.34, 18.99], [0.2, 6.35, 19.51], [0.18, 8.88, 19.7], [2.9, 5.76, 20.28], [3.89, 7.66, 20.75], [1.25, 5.0, 21.17], [2.23, 8.33, 21.62], [4.85, 6.41, 22.13], [4.88, 8.96, 22.29], [2.11, 5.73, 23.05], [1.23, 7.54, 23.38], [3.99, 5.17, 23.79], [2.87, 8.43, 24.23], [9.66, 5.53, 24.97], [0.03, 3.84, 6.68], [7.57, 1.14, 6.87], [6.28, 2.55, 7.63], [8.89, 10.12, 7.79], [7.8, 3.48, 8.49], [5.16, 1.27, 8.75], [5.18, 3.8, 9.28], [7.83, 0.86, 9.61], [8.92, 2.54, 10.23], [6.25, 10.15, 10.52], [7.27, 3.31, 11.11], [9.95, 1.26, 11.53], [9.94, 3.8, 11.85], [7.24, 0.71, 12.32], [6.24, 2.55, 12.86], [8.95, 0.01, 13.18], [7.95, 3.25, 13.72], [5.26, 1.27, 14.25], [5.26, 3.81, 14.43], [7.95, 0.71, 14.96], [8.95, 2.55, 15.5], [6.24, 0.01, 15.82], [7.24, 3.25, 16.36], [9.93, 1.27, 16.88], [9.93, 3.81, 17.07], [7.24, 0.71, 17.6], [6.24, 2.55, 18.13], [8.95, 0.01, 18.46], [7.95, 3.25, 18.99], [5.24, 1.28, 19.5], [5.28, 3.81, 19.71], [7.89, 0.8, 20.25], [8.99, 2.51, 20.77], [6.21, 0.08, 21.13], [7.42, 3.45, 21.88], [9.92, 1.13, 22.01], [9.99, 3.65, 22.43], [7.05, 0.73, 23.21], [6.07, 2.64, 23.49], [8.78, 9.9, 23.56], [7.44, 3.77, 24.71], [4.89, 1.46, 24.84], [0.03, 8.92, 6.68], [7.57, 6.23, 6.87], [6.28, 7.64, 7.63], [8.89, 5.04, 7.79], [7.8, 8.57, 8.49], [5.16, 6.35, 8.75], [5.18, 8.89, 9.28], [7.83, 5.95, 9.61], [8.92, 7.63, 10.23], [6.25, 5.06, 10.52], [7.27, 8.4, 11.11], [9.95, 6.35, 11.53], [9.94, 8.89, 11.85], [7.24, 5.79, 12.32], [6.24, 7.64, 12.86], [8.95, 5.09, 13.18], [7.95, 8.34, 13.72], [5.26, 6.36, 14.25], [5.26, 8.9, 14.43], [7.95, 5.79, 14.96], [8.95, 7.64, 15.5], [6.24, 5.09, 15.82], [7.24, 8.34, 16.36], [9.93, 6.36, 16.88], [9.93, 8.9, 17.07], [7.24, 5.79, 17.6], [6.24, 7.64, 18.13], [8.95, 5.09, 18.46], [7.95, 8.34, 18.99], [5.24, 6.36, 19.5], [5.3, 8.92, 19.72], [7.91, 5.83, 20.17], [8.98, 7.59, 20.76], [6.19, 5.14, 21.05], [7.45, 8.63, 21.78], [9.93, 6.23, 22.11], [9.99, 8.77, 22.35], [7.27, 6.02, 22.65], [6.22, 7.7, 23.3], [8.67, 4.85, 23.35], [7.77, 8.17, 24.6], [5.56, 6.24, 24.76], [4.39, 9.27, 37.98], [2.7, 0.79, 36.53], [4.39, 9.27, 34.76], [2.7, 0.8, 33.07], [4.39, 9.27, 31.37], [2.67, 0.87, 29.45], [4.51, 9.38, 28.04], [3.3, 2.43, 26.02], [7.76, 9.27, 37.98], [6.08, 0.79, 36.53], [7.76, 9.27, 34.76], [6.08, 0.8, 33.07], [7.77, 9.27, 31.37], [6.11, 0.72, 29.79], [7.83, 9.3, 28.05], [6.22, 0.73, 26.39], [1.01, 9.27, 37.98], [9.45, 0.79, 36.53], [1.01, 9.27, 34.76], [9.45, 0.8, 33.07], [1.01, 9.27, 31.37], [9.5, 0.82, 29.76], [0.77, 9.07, 28.31], [10.14, 0.8, 26.47], [4.39, 5.88, 37.98], [2.7, 7.57, 36.53], [4.39, 5.88, 34.76], [2.7, 7.58, 33.07], [4.39, 5.88, 31.37], [2.7, 7.61, 29.7], [3.71, 6.13, 27.46], [2.51, 8.38, 26.31], [7.76, 5.88, 37.98], [6.08, 7.57, 36.53], [7.76, 5.88, 34.76], [6.08, 7.58, 33.07], [7.77, 5.88, 31.37], [5.98, 7.54, 29.66], [7.74, 6.05, 28.02], [5.98, 7.71, 26.34], [1.01, 5.88, 37.98], [9.45, 7.57, 36.53], [1.01, 5.88, 34.76], [9.45, 7.58, 33.07], [1.01, 5.88, 31.37], [9.32, 7.55, 29.79], [0.8, 6.05, 28.19], [9.29, 7.56, 26.1], [4.39, 2.49, 37.98], [2.7, 4.18, 36.53], [4.39, 2.49, 34.76], [2.7, 4.19, 33.07], [4.39, 2.49, 31.37], [2.78, 4.26, 29.43], [4.78, 2.46, 28.25], [1.55, 5.12, 25.79], [7.76, 2.49, 37.98], [6.08, 4.18, 36.53], [7.76, 2.49, 34.76], [6.08, 4.19, 33.07], [7.77, 2.49, 31.37], [6.18, 4.24, 29.7], [7.76, 2.25, 28.17], [5.73, 4.59, 26.35], [1.01, 2.49, 37.98], [9.45, 4.18, 36.53], [1.01, 2.49, 34.76], [9.45, 4.19, 33.07], [1.01, 2.49, 31.37], [9.48, 4.19, 29.74], [0.93, 3.02, 27.74], [8.78, 4.01, 26.46]], "largest_force_eV_per_A": 0.125}, "notes_on_the_results": {"warnings": ["ZrO₂'s bare levels, and so the dipole, are those of its partly filled plane, and may be far from a real surface's. So may the line-up, where the crystals hardly bond.", "The joined cell has rearranged, moving an atom of Lu in LuPd by 1.7 Å, and another search could end elsewhere.", "The crystals have begun to react or mix, and the values include that. These atoms have lost at least half of their shortest bonds to their own crystal, and are bonded to the other: 1 O of ZrO₂ (from Zr to Lu) and 1 Lu of LuPd (from Pd to O).", "Relaxation hadn't settled in the joined cell (0.12 eV/Å)."]}, "run_times": ["structure search with the learned potential PET-MAD and D3 (240 atoms): 527 s on 16 vCPUs (Intel Xeon).", "r²SCAN+rVV10 potentials and edges of a bulk crystal in our DFT code (12 atoms): 8 s on 16 vCPUs (Intel Xeon).", "HSE06 band edges of a bulk crystal in our DFT code (12 atoms): 8 s on 16 vCPUs (AMD EPYC).", "r²SCAN+rVV10 relaxation of a slab in our DFT code, 7 runs (72 to 240 atoms): 440 to 11,177 s each on 16 vCPUs (Intel Xeon).", "r²SCAN+rVV10 single point of a slab in our DFT code, 2 runs (240 atoms): 3,421 to 7,557 s each on 60 vCPUs (Intel Xeon).", "r²SCAN+rVV10 relaxation of a slab in our DFT code (168 atoms): 136 s on 16 vCPUs (Intel Xeon).", "r²SCAN+rVV10 single point of a slab in our DFT code (168 atoms): 340 s on 16 vCPUs (Intel Xeon).", "r²SCAN+rVV10 single point of a slab in our DFT code, 2 runs (72 atoms): 444 to 556 s each on 16 vCPUs (Intel Xeon)."]}